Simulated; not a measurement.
{"formula": "La16Mg3Ni4Al", "space_group": "R3m", "property": "orbital make-up of the electronic states", "method": {"name": "r²SCAN, with Löwdin's projections of the states", "program": "our DFT code", "known_error": "In our tests on 61 crystals, our DFT code and VASP agreed within 0.05 eV on a centre and 1 point on a share nine times in ten, but another choice of orbitals often changes a share by 10 to 60% of itself, and typically moves a centre by 0.1 eV, or by 0.3 for an early metal's d and 0.7 for a metal's p."}, "notes": ["Our DFT code projects the states on free atoms' orbitals, made orthogonal by Löwdin's method, and our own script averages over energy, so counts and shares are approximate.", "A shell's centre is the mean energy of the middle 80% of its filled states, over all its element's atoms, and its marks are the means around their 10% and 90% points. Its count includes its share of the bonds, so a formally empty shell has one too.", "Energies are from the Fermi level, and states are counted down to −12 eV, or −17 for La 5d and Al 3p. A shell may have gaps between its marks, so its centre is a mean and needn't be a level. Weight in a distant band can pull a mark far out, and the centre too.", "Densities of states are of both spins, and are converged to about 5%, except beside narrow peaks and in dips. Those at the Fermi level are averaged over about 0.1 eV, so beside a steep edge they take in its tail.", "The rest of the states lies in shells that aren't named, such as most elements' outer s, or in no orbital, as between the atoms. Most metals' empty p shells aren't projected on, so their neighbours' counts and shares take in part of that weight.", "The d shell of La is wide enough to take in part of the neighbours' states, so its weight in the filled states and at the Fermi level can be too high.", "The f shell of La is empty in the free atom, so its count is mixed in from other states, and its weight in the filled states and at the Fermi level depends much on the projection."], "structure": {"cell": {"a": 10.049, "c": 24.628}, "sites": [["La", "3a", 0, 0, 0], ["La", "9b", 0.123, 0.877, 0.6604], ["La", "9b", 0.1298, 0.8702, 0.4108], ["La", "9b", 0.2051, 0.7949, 0.7929], ["La", "9b", 0.2071, 0.7929, 0.9494], ["La", "9b", 0.2074, 0.7926, 0.2], ["Mg", "9b", 0.2314, 0.7686, 0.536], ["Ni", "3a", 0, 0, 0.2038], ["Ni", "9b", 0.1438, 0.8562, 0.059], ["Al", "3a", 0, 0, 0.7658]], "relaxed_in": "r²SCAN", "starting_structure": "a guess, made by putting other elements into another crystal's structure, and relaxing or resizing it with learned potentials"}, "values": {"filled_shells": {"La 5d": {"electrons_per_atom": 2.4, "centre_eV": -1.29, "lower_mark_eV": -2.9, "upper_mark_eV": -0.2}, "La 4f": {"electrons_per_atom": 0.1, "centre_eV": -1.1, "lower_mark_eV": -2.4, "upper_mark_eV": -0.1}, "Ni 3d": {"electrons_per_atom": 8.8, "centre_eV": -2.11, "lower_mark_eV": -2.4, "upper_mark_eV": -1.6}, "Al 3p": {"electrons_per_atom": 2.4, "centre_eV": -1.61, "lower_mark_eV": -3.4, "upper_mark_eV": -0.6}}, "states_at_the_fermi_level_per_eV_per_atom": 1.06, "mean_states_per_eV_per_atom_in_ranges_from_the_fermi_level": {"−1.5 to 0 eV": 0.98, "−0.3 to 0 eV": 0.93, "0 to 0.3 eV": 1.28, "0 to 1.5 eV": 1.49}, "shares_at_the_fermi_level_percent": {"La 5d": 71, "La 4f": 7, "Ni 3d": 6, "Al 3p": 2, "the rest": 14}, "states_at_the_fermi_level_per_eV_per_atom_of_its_element": {"La 5d": 1.13, "La 4f": 0.11, "Ni 3d": 0.38, "Al 3p": 0.53}}, "ground_state": {"method": "r²SCAN", "program": "our DFT code", "energy_above_hull_meV_per_atom": 9, "magnetic_order": "none"}, "notes_on_the_results": {"notes": ["Within 1.5 eV of the Fermi level the density of states, per eV and atom and averaged over about 0.1 eV, is highest (2.17) at the upper end of that range. Within 1.5 eV of the Fermi level it is lowest (0.80) at −1.45 eV."]}, "run_times": {"this_property": ["Our DFT code, r²SCAN single point with density of states (24 atoms, 5×5×5 k-mesh, 8×8×8 k-mesh for the density of states): 3.8 min on 16 vCPUs (AMD EPYC)."]}}